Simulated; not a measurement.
{"series": "The 180° wall on (10-10), the zigzag inversion boundary IDB*, in bulk MgS that is strained across its polar axis", "what_changes": "the biaxial strain", "about": "These values are gathered from the members' own records, and the series may have further members that aren't given here. A pair of members is compared in the methods that have both. The methods disagree on it if two put it in opposite orders, each by more than any stated margin, and it's otherwise too close to tell if one is within that margin. Signs are counted likewise. A percentage is null where the mean size is within the margin. Agreement between methods doesn't show that they're right.", "quantities": [{"quantity": "the wall's energy, in mJ/m²", "methods_and_checks": ["Plane-wave PAW DFT at 0 K in the DFT code. r²SCAN+rVV10, r²SCAN and PBEsol each have their own structures, and the LDA and HSE06 are single points on the first's, scaled to their own lattices. No directly measured wall energy was found to check these against."], "members": [{"member": "−3%", "r²SCAN+rVV10": 115.1, "r²SCAN": 104.7, "PBEsol": 101.5, "LDA": 113.2, "HSE06": 96.1}, {"member": "0%", "r²SCAN+rVV10": 90.6, "r²SCAN": 82.7, "PBEsol": 80.3, "LDA": 89.9, "HSE06": 76.3}, {"member": "+3%", "r²SCAN+rVV10": 67.1, "r²SCAN": 62.1, "PBEsol": 59.3, "LDA": 65.8, "HSE06": 58.1}], "agreement": {"margin": 2.0, "all methods": {"on_each_member's_sign": {"agree": 3, "disagree": 0}, "on_each_pair's_order": {"agree": 3, "disagree": 0}}, "r²SCAN against r²SCAN+rVV10": {"on_each_member's_sign": {"agree": 3, "disagree": 0}, "on_each_pair's_order": {"agree": 3, "disagree": 0}, "mean_difference": -7.77, "mean_absolute_difference_as_percent_of_the_mean_size": 8.5, "mean_absolute_difference_in_changes_between_members_as_percent_of_their_mean_size": 11.2}, "PBEsol against r²SCAN+rVV10": {"on_each_member's_sign": {"agree": 3, "disagree": 0}, "on_each_pair's_order": {"agree": 3, "disagree": 0}, "mean_difference": -10.6, "mean_absolute_difference_as_percent_of_the_mean_size": 11.6, "mean_absolute_difference_in_changes_between_members_as_percent_of_their_mean_size": 12.1}, "LDA against r²SCAN+rVV10": {"on_each_member's_sign": {"agree": 3, "disagree": 0}, "on_each_pair's_order": {"agree": 3, "disagree": 0}, "mean_difference": -1.3, "mean_absolute_difference_as_percent_of_the_mean_size": 1.4, "mean_absolute_difference_in_changes_between_members_as_percent_of_their_mean_size": 2.5}, "HSE06 against r²SCAN+rVV10": {"on_each_member's_sign": {"agree": 3, "disagree": 0}, "on_each_pair's_order": {"agree": 3, "disagree": 0}, "mean_difference": -14.1, "mean_absolute_difference_as_percent_of_the_mean_size": 15.5, "mean_absolute_difference_in_changes_between_members_as_percent_of_their_mean_size": 20.8}}}, {"quantity": "the barrier to one step of the whole wall, in mJ/m²", "methods_and_checks": ["Plane-wave PAW DFT at 0 K in the DFT code. r²SCAN+rVV10, r²SCAN and PBEsol each have their own structures, and the LDA and HSE06 are single points on the first's, scaled to their own lattices. These barriers are for a periodic cell, and none has been checked against a measurement. In AlN eight defects' effects on one changed by 100% of their mean size, on average, in a cell of twice the area."], "members": [{"member": "−3%", "r²SCAN+rVV10": 271.5, "r²SCAN": 267.2, "PBEsol": 250.9, "LDA": 266.2, "HSE06": 260.6}, {"member": "0%", "r²SCAN+rVV10": 190.9, "r²SCAN": 190.2, "PBEsol": 173.1, "LDA": 183.2, "HSE06": 185.8}, {"member": "+3%", "r²SCAN+rVV10": 120.4, "r²SCAN": 124.1, "PBEsol": 100.1, "LDA": 104.4, "HSE06": 120.3}], "agreement": {"margin": 2.0, "all methods": {"on_each_member's_sign": {"agree": 3, "disagree": 0}, "on_each_pair's_order": {"agree": 3, "disagree": 0}}, "r²SCAN against r²SCAN+rVV10": {"on_each_member's_sign": {"agree": 3, "disagree": 0}, "on_each_pair's_order": {"agree": 3, "disagree": 0}, "mean_difference": -0.433, "mean_absolute_difference_as_percent_of_the_mean_size": 1.5, "mean_absolute_difference_in_changes_between_members_as_percent_of_their_mean_size": 5.3}, "PBEsol against r²SCAN+rVV10": {"on_each_member's_sign": {"agree": 3, "disagree": 0}, "on_each_pair's_order": {"agree": 3, "disagree": 0}, "mean_difference": -19.6, "mean_absolute_difference_as_percent_of_the_mean_size": 10.1, "mean_absolute_difference_in_changes_between_members_as_percent_of_their_mean_size": 1.9}, "LDA against r²SCAN+rVV10": {"on_each_member's_sign": {"agree": 3, "disagree": 0}, "on_each_pair's_order": {"agree": 3, "disagree": 0}, "mean_difference": -9.67, "mean_absolute_difference_as_percent_of_the_mean_size": 5.0, "mean_absolute_difference_in_changes_between_members_as_percent_of_their_mean_size": 7.1}, "HSE06 against r²SCAN+rVV10": {"on_each_member's_sign": {"agree": 3, "disagree": 0}, "on_each_pair's_order": {"agree": 3, "disagree": 0}, "mean_difference": -5.37, "mean_absolute_difference_as_percent_of_the_mean_size": 2.8, "mean_absolute_difference_in_changes_between_members_as_percent_of_their_mean_size": 7.1}}}]}